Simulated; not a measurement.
{"material": "Pbam Ru₅Si₃(010) on Pmn2₁ Cu₂MgSiSe₄(010)", "family": "metals on semiconductors and insulators", "design": {"substrate": "Cu2MgSiSe4", "film": "Ru5Si3", "fit": 1}, "method": "One abrupt interface between two stoichiometric slabs in vacuum, at 0 K, with the film strained to the substrate. Indices are on the axes of each space group's standard setting. Each crystal was relaxed beforehand in r²SCAN+rVV10 in VASP. The learned potential PET-MAD ranked its faces and endings, and with D3 chose the arrangement, and but for magnetic metals and some other magnets set the film's thinning and inner displacements and each slab's far face, which DFT holds as they are. r²SCAN+rVV10 in our DFT code (PAW, 480 eV, dipole correction) relaxed up to 6 Å on each side of the interface, and the same atoms of each slab alone, for up to three pairs of endings. The values are those of the pair with the highest work of separation less the cost of its two cuts, which is the potential's less what the bare slabs gain in DFT. Band edges are those of the unstrained bulk crystals in HSE06, plus any spin–orbit shift from r²SCAN in VASP, lined up by the atoms' potentials in each slab's middle, and followed to the interface along any field there.", "check_against_measurements": {"summary": "The barriers were compared with published measurements on 249 pairs, whatever face was measured and with a pair's two barriers related by its measured gap, and were 0.45 eV off for electrons and 0.53 for holes (root mean square), with the largest misses on wide gaps. Their differences between two substrates under one metal beat predicting none, though for electrons only narrowly without the gaps of over 5 eV, but those between two metals on one substrate didn't: they were 0.44 eV off against 0.38, though 70% of those measured at 0.2 eV or more had the right sign. The works were compared with those of 62 pairs, mostly from liquid drops on ceramics or glass and then raised by 28% (the median by which the solid metals' calculated surface energies exceed their liquids' measured surface tensions), and were 0.76 J/m² too high on average, most of all on nitrides, SiC and diamond, and their differences were worse than predicting none (1.04 against 0.54 J/m²). The dipole is unchecked. Where two metals' barriers were calculated to differ by 0.65 eV or more, the measured difference was typically a third of that, so a ranking of metals is the calculation's, and may not hold in real contacts. The 25 electron barriers that were calculated at 0.6 eV or less, with 1.5 eV or more for holes, were 0.5 eV too low on average. About a fifth of the library was added after this comparison: most of its magnets, ordered alloys and semimetals, every crystal of over 24 atoms, and those with Pr, Nd or a noble gas. Eleven electron barriers with those metals, seven of them Cr's, were then 0.77 eV off, or 0.43 without Cr on BN, which was 2.2 eV too low. Three more were stopped unfinished.", "properties": {"electron barrier": {"bar": "missed, with an error in a change of substrate of 0.63 eV, against a bar of 0.40 and 1.31 for predicting no change", "least_change_taken_as_resolved": "0.65 eV"}, "hole barrier": {"bar": "missed, with an error in a change of substrate of 0.80 eV, against a bar of 0.40 and 1.71 for predicting no change", "least_change_taken_as_resolved": "0.8 eV"}}, "failed": {"a barrier's change between two metals on one substrate": "an error of 0.44 eV, against a bar of 0.40 and 0.38 for predicting no change", "work of separation": "an error in a change of 1.04 J/m², against a bar of 0.45 and 0.54 for predicting no change"}}, "known_limit": "Against measurements of liquid metals on crystals with a gap, this method's works of separation did worse than predicting no change. They are those of ideal, clean faces, and can be many times the measured ones, above all on diamond, SiC and nitrides.", "warnings": ["Nothing tests how far the two crystals would react in time, or whether this interface could be grown. Other faces, endings or oxygen contents can give very different values."], "caution": "Some of these results are doubtful; see the notes after them.", "substrate": {"formula": "Cu2MgSiSe4", "space_group": "Pmn2_1", "lattice_lengths_A": [7.916, 6.763, 6.495], "face": "(010)", "cells_in_the_ending": 1, "outer_planes_before_relaxing": "Cu₂Se₂, MgSiSe at 1.1 Å, Se at 1.3 Å", "on_the_relaxed_bare_face": "each element's outermost atom lies at a depth of 0.0 Å for Se, 0.8 Å for Cu, 1.1 Å for Si and 1.3 Å for Mg", "hse06_gap_eV": 2.12, "r2scan_rvv10_gap_without_spin_orbit_coupling_eV": 1.35, "spin_orbit_coupling_included": true, "bare_ionisation_energy_eV": 5.67, "bare_electron_affinity_eV": 3.55}, "film": {"formula": "Ru5Si3", "space_group": "Pbam", "lattice_lengths_A": [5.232, 9.775, 4.016], "face": "(010)", "cells_in_the_ending": 1, "outer_planes_before_relaxing": "RuSi, RuSi at 1.2 Å, Ru at 2.2 Å, Ru at 2.7 Å", "on_the_relaxed_bare_face": "each element's outermost atom lies at a depth of 0.0 Å for Si and 0.1 Å for Ru", "note": "The lattice lengths are the unstrained crystal's, and the bare levels the strained film's.", "bare_work_function_eV": 4.62}, "fit": "5 cells of Ru₅Si₃(010) on 2 of Cu₂MgSiSe₄(010), with [101] along [001], in 102.8 Å² and 248 atoms; the film is strained by +2.0% and −4.0% in the plane and +1.3% along its normal", "values": {"electron_barrier_eV": 1.23, "hole_barrier_eV": 0.89, "work_of_separation_J_per_m2": 1.22, "shortest_distance_across_A": 2.38, "interface_dipole_eV": -0.15}, "standard_errors": {}, "definitions": {"electron_barrier_eV": "The substrate's conduction edge less the Fermi level.", "hole_barrier_eV": "The Fermi level less the substrate's valence edge.", "work_of_separation_J_per_m2": "The energy to part the interface into two relaxed slabs, with the film still strained.", "shortest_distance_across_A": "The shortest distance between an atom of the substrate and one of the film.", "interface_dipole_eV": "How far joining raises the film's levels against the substrate's, from where a common vacuum level puts them."}, "search": ["the learned potential PET-MAD, with D3's dispersion, relaxed 48 placings of 3 pairs of endings, and has a work of separation of 1.38 J/m² for this one", "Cu₂MgSiSe₄ ends, before relaxing and in one cell of its face, in Cu₂Se₂, MgSiSe at 1.1 Å, Se at 1.3 Å", "Ru₅Si₃ ends, before relaxing and in one cell of its face, in RuSi, RuSi at 1.2 Å, Ru at 2.2 Å, Ru at 2.7 Å"], "other_endings": ["in the same DFT with Ru₅Si₃ ending in RuSi, Ru at 1.2 Å, Ru at 1.6 Å, RuSi at 2.6 Å, which ranks 0.06 J/m² behind: electron barrier 1.21 eV, hole barrier 0.91 eV, dipole +0.05 eV and work of separation 1.09 J/m², with a bare work function of 4.81 eV for Ru₅Si₃ and Si–Cu nearest across (its joined cell's furthest atom, of Cu, moved 1.69 Å; less sure, for a rearranged joined cell and the start of a reaction or of mixing)", "in the same DFT with Ru₅Si₃ ending in RuSi, RuSi at 1.3 Å, RuSi at 2.5 Å, which ranks 0.32 J/m² behind: electron barrier 1.14 eV, hole barrier 0.98 eV, dipole +0.09 eV and work of separation 1.09 J/m², with a bare work function of 4.77 eV for Ru₅Si₃ and Si–Cu nearest across (its joined cell's furthest atom, of Cu, moved 1.40 Å; less sure, for a rearranged joined cell)"], "bonding": "shortest distance across 2.38 Å (Si–Cu, the film's atom first); contacts within 1.17 times their covalent radii and 0.7 Å of both atoms' shortest: Si–Cu 7.8 per nm² at 2.38–2.78 Å, Ru–Cu 11.7 per nm² at 2.54–2.99 Å, Si–Se 1.0 per nm² at 2.56 Å, Ru–Se 5.8 per nm² at 2.56–3.07 Å, Ru–Mg 1.0 per nm² at 3.02 Å", "structure": {"cell_A": [[6.495, 0.0, 0.0], [0.0, 15.832, 0.0], [0.0, 0.0, 53.76]], "symbols": "Se Se Cu Cu Se Si Mg Se Se Mg Si Se Cu Cu Se Se Se Se Cu Cu Se Si Mg Se Se Mg Si Se Cu Cu Se Se Se Se Cu Cu Se Si Mg Se Se Mg Si Se Cu Cu Se Se Se Se Cu Cu Se Si Mg Se Se Mg Si Se Cu Cu Se Se Se Se Cu Cu Se Si Mg Se Se Mg Si Se Cu Cu Se Se Se Se Cu Cu Se Si Mg Se Se Mg Si Se Cu Cu Se Se Se Se Cu Cu Se Si Mg Se Se Mg Si Se Cu Cu Se Se Se Se Cu Cu Se Si Mg Se Se Mg Si Se Cu Cu Se Se Ru Si Ru Ru Si Ru Ru Si Ru Si Ru Ru Si Ru Ru Si Ru Si Ru Ru Si Ru Ru Si Ru Si Ru Ru Si Ru Ru Si Ru Si Ru Ru Si Ru Ru Si Ru Si Ru Ru Si Ru Ru Si Ru Si Ru Ru Si Ru Ru Si Ru Si Ru Ru Si Ru Ru Si Ru Si Ru Ru Si Ru Ru Si Ru Si Ru Ru Si Ru Ru Si Ru Si Ru Ru Si Ru Ru Si Ru Si Ru Ru Si Ru Ru Si Ru Si Ru Ru Si Ru Ru Si Ru Si Ru Ru Si Ru Ru Si Ru Si Ru Ru Si Ru Ru Si", "substrate_atoms": 128, "positions_from_the_learned_potential_A": [[0.75, 1.83, 6.85], [0.75, 6.09, 6.85], [2.92, 1.98, 7.67], [2.92, 5.93, 7.68], [4.2, 15.83, 7.82], [0.03, 0.0, 8.01], [0.15, 3.96, 8.19], [4.02, 3.96, 8.3], [0.71, 0.0, 10.22], [3.3, 15.83, 10.25], [3.3, 3.96, 10.47], [1.01, 3.96, 10.6], [6.49, 1.95, 11.42], [6.49, 5.96, 11.42], [4.1, 2.12, 11.56], [4.1, 5.8, 11.56], [0.86, 1.84, 13.69], [0.86, 6.08, 13.69], [3.24, 2.0, 13.83], [3.24, 5.91, 13.83], [4.26, 0.0, 14.68], [0.06, 0.0, 14.81], [0.08, 3.96, 14.96], [3.99, 3.96, 15.02], [0.74, 0.0, 16.99], [3.33, 0.0, 17.05], [3.3, 3.96, 17.2], [1.01, 3.96, 17.33], [6.49, 1.95, 18.18], [6.49, 5.96, 18.18], [4.1, 2.12, 18.32], [4.1, 5.8, 18.32], [0.86, 1.84, 20.45], [0.86, 6.08, 20.45], [3.24, 2.0, 20.59], [3.24, 5.91, 20.59], [4.26, 0.0, 21.44], [0.06, 0.0, 21.57], [0.08, 3.96, 21.72], [3.99, 3.96, 21.78], [0.74, 0.0, 23.76], [3.33, 0.0, 23.81], [3.3, 3.96, 23.96], [1.01, 3.96, 24.09], [6.49, 1.95, 24.94], [6.49, 5.96, 24.94], [4.1, 2.12, 25.08], [4.1, 5.8, 25.08], [0.85, 1.69, 27.2], [0.87, 6.13, 27.19], [3.23, 1.88, 27.33], [3.22, 5.92, 27.32], [4.21, 15.82, 28.39], [0.03, 15.74, 28.44], [0.08, 3.9, 28.25], [4.01, 3.94, 28.35], [0.73, 0.05, 30.58], [3.24, 0.19, 30.88], [3.43, 4.14, 30.53], [1.13, 3.94, 30.61], [2.16, 2.85, 32.49], [0.09, 5.07, 32.47], [4.61, 2.35, 31.51], [4.06, 5.99, 31.68], [0.75, 9.74, 6.85], [0.75, 14.0, 6.85], [2.92, 9.89, 7.67], [2.92, 13.85, 7.68], [4.2, 7.91, 7.82], [0.03, 7.92, 8.01], [0.15, 11.87, 8.19], [4.02, 11.87, 8.3], [0.71, 7.92, 10.22], [3.3, 7.92, 10.25], [3.3, 11.87, 10.47], [1.01, 11.87, 10.6], [6.49, 9.87, 11.42], [6.49, 13.88, 11.42], [4.1, 10.04, 11.56], [4.1, 13.71, 11.56], [0.86, 9.75, 13.69], [0.86, 13.99, 13.69], [3.24, 9.92, 13.83], [3.24, 13.83, 13.83], [4.26, 7.92, 14.68], [0.06, 7.92, 14.81], [0.08, 11.87, 14.96], [3.99, 11.87, 15.02], [0.74, 7.92, 16.99], [3.33, 7.92, 17.05], [3.3, 11.87, 17.2], [1.01, 11.87, 17.33], [6.49, 9.87, 18.18], [6.49, 13.88, 18.18], [4.1, 10.04, 18.32], [4.1, 13.71, 18.32], [0.86, 9.75, 20.45], [0.86, 13.99, 20.45], [3.24, 9.92, 20.59], [3.24, 13.83, 20.59], [4.26, 7.92, 21.44], [0.06, 7.92, 21.57], [0.08, 11.87, 21.72], [3.99, 11.87, 21.78], [0.74, 7.92, 23.76], [3.33, 7.92, 23.81], [3.3, 11.87, 23.96], [1.01, 11.87, 24.09], [6.49, 9.87, 24.94], [6.49, 13.88, 24.94], [4.1, 10.04, 25.08], [4.1, 13.71, 25.08], [0.84, 9.86, 27.25], [0.79, 13.9, 27.28], [3.23, 9.95, 27.36], [3.2, 13.91, 27.35], [4.3, 7.92, 28.02], [0.08, 7.98, 28.32], [0.05, 11.87, 28.71], [3.97, 11.91, 28.52], [0.76, 7.79, 30.48], [3.26, 8.04, 30.31], [3.46, 11.86, 30.75], [1.21, 11.91, 31.14], [0.66, 9.56, 32.2], [1.21, 14.3, 32.54], [4.6, 9.94, 31.38], [4.48, 13.79, 31.48], [2.26, 13.48, 46.91], [0.36, 15.03, 46.91], [4.38, 14.4, 46.21], [6.26, 12.87, 45.78], [1.84, 13.82, 44.64], [6.37, 15.42, 44.54], [3.77, 14.9, 43.55], [5.74, 13.3, 43.48], [1.17, 14.36, 42.35], [5.63, 0.19, 42.17], [5.12, 13.8, 41.25], [0.58, 12.21, 40.78], [1.08, 14.44, 39.86], [5.72, 0.12, 39.64], [5.71, 13.31, 38.55], [3.78, 14.88, 38.57], [1.86, 13.84, 37.47], [6.47, 15.26, 37.13], [4.35, 14.45, 36.31], [6.32, 12.89, 35.89], [1.97, 13.73, 35.0], [6.42, 15.42, 34.55], [3.62, 14.88, 33.66], [5.61, 13.38, 33.69], [4.86, 0.82, 46.91], [2.96, 2.36, 46.91], [0.49, 1.73, 46.21], [2.36, 0.21, 45.78], [4.44, 1.16, 44.64], [2.47, 2.75, 44.54], [6.37, 2.23, 43.55], [1.84, 0.63, 43.48], [3.77, 1.7, 42.35], [1.74, 3.36, 42.17], [1.23, 1.13, 41.25], [3.17, 15.38, 40.78], [3.68, 1.78, 39.86], [1.82, 3.29, 39.64], [1.79, 0.64, 38.56], [6.38, 2.23, 38.56], [4.4, 1.16, 37.51], [2.6, 2.67, 37.35], [0.32, 1.62, 36.32], [2.42, 0.23, 35.84], [4.57, 1.03, 34.97], [2.22, 2.93, 35.02], [6.17, 2.43, 33.65], [1.78, 0.82, 33.67], [3.56, 7.15, 46.91], [1.66, 8.69, 46.91], [5.68, 8.06, 46.21], [1.06, 6.54, 45.78], [3.14, 7.49, 44.64], [1.17, 9.09, 44.54], [5.07, 8.56, 43.55], [0.54, 6.96, 43.48], [2.47, 8.03, 42.35], [0.44, 9.69, 42.17], [6.42, 7.46, 41.25], [1.87, 5.88, 40.78], [2.38, 8.11, 39.86], [0.52, 9.62, 39.64], [0.49, 6.92, 38.53], [5.08, 8.56, 38.56], [3.09, 7.54, 37.53], [1.24, 9.02, 37.23], [5.61, 8.07, 36.31], [1.11, 6.56, 35.84], [3.27, 7.44, 35.0], [1.12, 9.13, 34.7], [4.93, 8.82, 33.69], [0.48, 7.16, 33.63], [0.96, 3.98, 46.91], [5.56, 5.53, 46.91], [3.08, 4.9, 46.21], [4.96, 3.37, 45.78], [0.54, 4.32, 44.64], [5.07, 5.92, 44.54], [2.47, 5.4, 43.55], [4.44, 3.8, 43.48], [6.37, 4.86, 42.35], [4.33, 6.53, 42.17], [3.82, 4.3, 41.25], [5.77, 2.71, 40.78], [6.28, 4.95, 39.86], [4.42, 6.45, 39.64], [4.47, 3.85, 38.55], [2.47, 5.38, 38.57], [0.64, 4.25, 37.33], [5.31, 5.8, 37.07], [3.16, 5.11, 36.33], [4.92, 3.3, 35.94], [0.47, 4.42, 34.88], [5.13, 5.91, 34.52], [2.48, 5.53, 33.68], [4.11, 3.77, 33.87], [6.16, 10.32, 46.91], [4.26, 11.86, 46.91], [1.79, 11.23, 46.21], [3.66, 9.7, 45.78], [5.74, 10.66, 44.64], [3.77, 12.25, 44.54], [1.17, 11.73, 43.55], [3.14, 10.13, 43.48], [5.07, 11.2, 42.35], [3.04, 12.86, 42.17], [2.52, 10.63, 41.25], [4.47, 9.05, 40.78], [4.98, 11.28, 39.86], [3.12, 12.79, 39.64], [3.12, 10.18, 38.58], [1.16, 11.73, 38.56], [5.72, 10.66, 37.45], [3.87, 12.18, 37.18], [1.74, 11.28, 36.34], [3.64, 9.65, 35.95], [5.81, 10.66, 34.98], [3.83, 12.21, 34.72], [1.08, 11.84, 33.67], [2.94, 10.22, 33.78]], "relaxed_positions_A": [[0.75, 1.83, 6.85], [0.75, 6.09, 6.85], [2.92, 1.98, 7.67], [2.92, 5.93, 7.68], [4.2, 15.83, 7.82], [0.03, 0.0, 8.01], [0.15, 3.96, 8.19], [4.02, 3.96, 8.3], [0.71, 0.0, 10.22], [3.3, 15.83, 10.25], [3.3, 3.96, 10.47], [1.01, 3.96, 10.6], [6.49, 1.95, 11.42], [6.49, 5.96, 11.42], [4.1, 2.12, 11.56], [4.1, 5.8, 11.56], [0.86, 1.84, 13.69], [0.86, 6.08, 13.69], [3.24, 2.0, 13.83], [3.24, 5.91, 13.83], [4.26, 0.0, 14.68], [0.06, 0.0, 14.81], [0.08, 3.96, 14.96], [3.99, 3.96, 15.02], [0.74, 0.0, 16.99], [3.33, 0.0, 17.05], [3.3, 3.96, 17.2], [1.01, 3.96, 17.33], [6.49, 1.95, 18.18], [6.49, 5.96, 18.18], [4.1, 2.12, 18.32], [4.1, 5.8, 18.32], [0.86, 1.84, 20.45], [0.86, 6.08, 20.45], [3.24, 2.0, 20.59], [3.24, 5.91, 20.59], [4.26, 0.0, 21.44], [0.06, 0.0, 21.57], [0.08, 3.96, 21.72], [3.99, 3.96, 21.78], [0.74, 0.0, 23.76], [3.33, 0.0, 23.81], [3.3, 3.96, 23.96], [1.01, 3.96, 24.09], [6.49, 1.95, 24.94], [6.49, 5.96, 24.94], [4.1, 2.12, 25.08], [4.1, 5.8, 25.08], [0.86, 1.71, 27.2], [0.86, 6.11, 27.19], [3.24, 1.87, 27.32], [3.21, 5.92, 27.3], [4.22, 15.82, 28.4], [0.04, 15.74, 28.42], [0.08, 3.89, 28.3], [4.0, 3.95, 28.34], [0.76, 0.04, 30.57], [3.29, 0.21, 30.93], [3.47, 4.12, 30.54], [1.16, 3.99, 30.66], [2.2, 2.84, 32.46], [0.03, 5.16, 32.45], [4.71, 2.34, 31.47], [4.12, 5.98, 31.69], [0.75, 9.74, 6.85], [0.75, 14.0, 6.85], [2.92, 9.89, 7.67], [2.92, 13.85, 7.68], [4.2, 7.91, 7.82], [0.03, 7.92, 8.01], [0.15, 11.87, 8.19], [4.02, 11.87, 8.3], [0.71, 7.92, 10.22], [3.3, 7.92, 10.25], [3.3, 11.87, 10.47], [1.01, 11.87, 10.6], [6.49, 9.87, 11.42], [6.49, 13.88, 11.42], [4.1, 10.04, 11.56], [4.1, 13.71, 11.56], [0.86, 9.75, 13.69], [0.86, 13.99, 13.69], [3.24, 9.92, 13.83], [3.24, 13.83, 13.83], [4.26, 7.92, 14.68], [0.06, 7.92, 14.81], [0.08, 11.87, 14.96], [3.99, 11.87, 15.02], [0.74, 7.92, 16.99], [3.33, 7.92, 17.05], [3.3, 11.87, 17.2], [1.01, 11.87, 17.33], [6.49, 9.87, 18.18], [6.49, 13.88, 18.18], [4.1, 10.04, 18.32], [4.1, 13.71, 18.32], [0.86, 9.75, 20.45], [0.86, 13.99, 20.45], [3.24, 9.92, 20.59], [3.24, 13.83, 20.59], [4.26, 7.92, 21.44], [0.06, 7.92, 21.57], [0.08, 11.87, 21.72], [3.99, 11.87, 21.78], [0.74, 7.92, 23.76], [3.33, 7.92, 23.81], [3.3, 11.87, 23.96], [1.01, 11.87, 24.09], [6.49, 9.87, 24.94], [6.49, 13.88, 24.94], [4.1, 10.04, 25.08], [4.1, 13.71, 25.08], [0.85, 9.84, 27.24], [0.81, 13.91, 27.26], [3.23, 9.95, 27.34], [3.22, 13.92, 27.34], [4.3, 7.92, 28.01], [0.08, 7.97, 28.3], [0.05, 11.87, 28.69], [3.96, 11.9, 28.5], [0.75, 7.79, 30.47], [3.26, 7.99, 30.29], [3.45, 11.81, 30.73], [1.19, 11.86, 31.14], [0.63, 9.52, 32.22], [1.18, 14.25, 32.48], [4.59, 9.89, 31.38], [4.45, 13.76, 31.47], [2.24, 13.5, 46.94], [0.34, 15.05, 46.94], [4.36, 14.42, 46.25], [6.24, 12.89, 45.82], [1.82, 13.85, 44.68], [6.35, 15.44, 44.58], [3.75, 14.92, 43.59], [5.71, 13.32, 43.52], [1.15, 14.39, 42.39], [5.61, 0.22, 42.21], [5.1, 13.82, 41.29], [0.55, 12.23, 40.82], [1.06, 14.47, 39.9], [5.69, 0.14, 39.68], [5.7, 13.32, 38.6], [3.77, 14.9, 38.61], [1.85, 13.86, 37.5], [6.46, 15.3, 37.19], [4.36, 14.46, 36.34], [6.32, 12.9, 35.96], [1.97, 13.72, 35.08], [6.48, 15.39, 34.55], [3.57, 14.83, 33.68], [5.57, 13.37, 33.74], [4.84, 0.84, 46.94], [2.94, 2.38, 46.94], [0.46, 1.75, 46.25], [2.34, 0.23, 45.82], [4.42, 1.18, 44.68], [2.45, 2.78, 44.58], [6.34, 2.25, 43.59], [1.82, 0.65, 43.52], [3.75, 1.72, 42.39], [1.71, 3.38, 42.21], [1.2, 1.15, 41.29], [3.15, 15.4, 40.82], [3.66, 1.8, 39.9], [1.79, 3.31, 39.68], [1.79, 0.66, 38.59], [6.37, 2.25, 38.59], [4.39, 1.18, 37.53], [2.56, 2.68, 37.36], [0.32, 1.64, 36.33], [2.44, 0.24, 35.9], [4.62, 0.98, 34.98], [2.22, 2.92, 35.0], [6.18, 2.45, 33.68], [1.82, 0.84, 33.69], [3.54, 7.17, 46.94], [1.64, 8.71, 46.94], [5.66, 8.08, 46.25], [1.04, 6.56, 45.82], [3.12, 7.51, 44.68], [1.15, 9.11, 44.58], [5.05, 8.58, 43.59], [0.52, 6.98, 43.52], [2.45, 8.05, 42.39], [0.41, 9.71, 42.21], [6.4, 7.49, 41.29], [1.85, 5.9, 40.82], [2.36, 8.13, 39.9], [0.5, 9.64, 39.68], [0.49, 6.95, 38.59], [5.07, 8.58, 38.59], [3.07, 7.54, 37.55], [1.21, 9.03, 37.25], [5.58, 8.05, 36.34], [1.12, 6.58, 35.9], [3.27, 7.41, 35.04], [1.07, 9.19, 34.74], [4.91, 8.8, 33.75], [0.48, 7.19, 33.69], [0.94, 4.0, 46.94], [5.54, 5.55, 46.94], [3.06, 4.92, 46.25], [4.94, 3.39, 45.82], [0.52, 4.35, 44.68], [5.05, 5.94, 44.58], [2.45, 5.42, 43.59], [4.41, 3.82, 43.52], [6.35, 4.89, 42.39], [4.31, 6.55, 42.21], [3.8, 4.32, 41.29], [5.75, 2.74, 40.82], [6.26, 4.97, 39.9], [4.39, 6.47, 39.68], [4.43, 3.86, 38.6], [2.46, 5.39, 38.6], [0.61, 4.29, 37.36], [5.24, 5.83, 37.18], [3.14, 5.07, 36.34], [4.93, 3.3, 36.0], [0.49, 4.43, 34.9], [5.13, 5.89, 34.58], [2.44, 5.52, 33.68], [4.12, 3.76, 33.9], [6.14, 10.34, 46.94], [4.24, 11.88, 46.94], [1.76, 11.25, 46.25], [3.64, 9.73, 45.82], [5.72, 10.68, 44.68], [3.75, 12.28, 44.58], [1.15, 11.75, 43.59], [3.11, 10.15, 43.52], [5.05, 11.22, 42.39], [3.01, 12.88, 42.21], [2.5, 10.65, 41.29], [4.45, 9.07, 40.82], [4.96, 11.3, 39.9], [3.09, 12.81, 39.68], [3.11, 10.19, 38.62], [1.15, 11.74, 38.6], [5.7, 10.67, 37.46], [3.86, 12.21, 37.24], [1.75, 11.28, 36.38], [3.61, 9.63, 36.0], [5.79, 10.7, 34.98], [3.82, 12.19, 34.76], [1.1, 11.9, 33.7], [2.92, 10.22, 33.82]], "largest_force_eV_per_A": 0.072}, "notes_on_the_results": {"warnings": ["The joined cell has rearranged, moving an atom of Cu in Cu₂MgSiSe₄ by 2.5 Å, and another search could end elsewhere."]}, "run_times": ["structure search with the learned potential PET-MAD and D3 (248 atoms): 369 s on 16 vCPUs (AMD EPYC).", "r²SCAN+rVV10 potentials and edges of a bulk crystal in our DFT code (16 atoms): 14 s on 16 vCPUs (AMD EPYC).", "HSE06 band edges of a bulk crystal in our DFT code (16 atoms): 12 s on 16 vCPUs (Intel Xeon).", "r²SCAN+rVV10 relaxation of a slab in our DFT code, 3 runs (248 atoms): 1,304 to 2,035 s each on 60 vCPUs (AMD EPYC, Intel Xeon).", "r²SCAN+rVV10 single point of a slab in our DFT code, 3 runs (248 atoms): 467 to 954 s each on 60 vCPUs (AMD EPYC, Intel Xeon).", "r²SCAN+rVV10 relaxation of a slab in our DFT code, 4 runs (120 to 128 atoms): 251 to 629 s each on 16 vCPUs (Intel Xeon).", "r²SCAN+rVV10 single point of a slab in our DFT code, 4 runs (120 to 128 atoms): 86 to 222 s each on 16 vCPUs (Intel Xeon)."]}